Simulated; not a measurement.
{"material": "P-6m2 WC(10-10) on Fm-3m LaP(100)", "family": "metals on semiconductors and insulators", "design": {"substrate": "LaP", "film": "WC", "fit": 1}, "method": "One abrupt interface between two stoichiometric slabs in vacuum, at 0 K, with the film strained to the substrate. Indices are on the axes of each space group's standard setting. Each crystal was relaxed beforehand in r²SCAN+rVV10 in VASP. The learned potential PET-MAD ranked its faces and endings, and with D3 chose the arrangement, and but for magnetic metals and some other magnets set the film's thinning and inner displacements and each slab's far face, which DFT holds as they are. r²SCAN+rVV10 in our DFT code (PAW, 480 eV, dipole correction) relaxed up to 6 Å on each side of the interface, and the same atoms of each slab alone, for up to three pairs of endings. The values are those of the pair with the highest work of separation less the cost of its two cuts, which is the potential's less what the bare slabs gain in DFT. Band edges are those of the unstrained bulk crystals in HSE06, plus any spin–orbit shift from r²SCAN in VASP, lined up by the atoms' potentials in each slab's middle, and followed to the interface along any field there.", "check_against_measurements": {"summary": "The barriers were compared with published measurements on 249 pairs, whatever face was measured and with a pair's two barriers related by its measured gap, and were 0.45 eV off for electrons and 0.53 for holes (root mean square), with the largest misses on wide gaps. Their differences between two substrates under one metal beat predicting none, though for electrons only narrowly without the gaps of over 5 eV, but those between two metals on one substrate didn't: they were 0.44 eV off against 0.38, though 70% of those measured at 0.2 eV or more had the right sign. The works were compared with those of 62 pairs, mostly from liquid drops on ceramics or glass and then raised by 28% (the median by which the solid metals' calculated surface energies exceed their liquids' measured surface tensions), and were 0.76 J/m² too high on average, most of all on nitrides, SiC and diamond, and their differences were worse than predicting none (1.04 against 0.54 J/m²). The dipole is unchecked. Where two metals' barriers were calculated to differ by 0.65 eV or more, the measured difference was typically a third of that, so a ranking of metals is the calculation's, and may not hold in real contacts. The 25 electron barriers that were calculated at 0.6 eV or less, with 1.5 eV or more for holes, were 0.5 eV too low on average. About a fifth of the library was added after this comparison: most of its magnets, ordered alloys and semimetals, every crystal of over 24 atoms, and those with Pr, Nd or a noble gas. Eleven electron barriers with those metals, seven of them Cr's, were then 0.77 eV off, or 0.43 without Cr on BN, which was 2.2 eV too low. Three more were stopped unfinished.", "properties": {"electron barrier": {"bar": "missed, with an error in a change of substrate of 0.63 eV, against a bar of 0.40 and 1.31 for predicting no change", "least_change_taken_as_resolved": "0.65 eV"}, "hole barrier": {"bar": "missed, with an error in a change of substrate of 0.80 eV, against a bar of 0.40 and 1.71 for predicting no change", "least_change_taken_as_resolved": "0.8 eV"}}, "failed": {"a barrier's change between two metals on one substrate": "an error of 0.44 eV, against a bar of 0.40 and 0.38 for predicting no change", "work of separation": "an error in a change of 1.04 J/m², against a bar of 0.45 and 0.54 for predicting no change"}}, "known_limit": "Against measurements of liquid metals on crystals with a gap, this method's works of separation did worse than predicting no change. They are those of ideal, clean faces, and can be many times the measured ones, above all on diamond, SiC and nitrides. Our DFT code often warns that a k-mesh, which is shifted off Γ, lacks the crystal's symmetry. For 107 bulk crystals with that warning, the HSE06 gaps were within 0.1 eV of VASP's. Its effect on the slabs is untested.", "warnings": ["Nothing tests how far the two crystals would react in time, or whether this interface could be grown. Other faces, endings or oxygen contents can give very different values."], "caution": "Some of these results are doubtful; see the notes after them.", "substrate": {"formula": "LaP", "space_group": "Fm-3m", "lattice_lengths_A": [6.05, 6.05, 6.05], "face": "(100)", "cells_in_the_ending": 1, "outer_planes_before_relaxing": "LaP, LaP at 3.0 Å", "on_the_relaxed_bare_face": "each element's outermost atom lies at a depth of 0.0 Å for P and 0.0 Å for La", "hse06_gap_eV": 0.07, "r2scan_rvv10_gap_without_spin_orbit_coupling_eV": 0.05, "spin_orbit_coupling_included": true, "bare_ionisation_energy_eV": 3.97, "bare_electron_affinity_eV": 3.89}, "film": {"formula": "WC", "space_group": "P-6m2", "lattice_lengths_A": [2.905, 2.905, 2.833], "face": "(10-10)", "cells_in_the_ending": 1, "outer_planes_before_relaxing": "C, W at 0.8 Å, C at 2.5 Å", "on_the_relaxed_bare_face": "each element's outermost atom lies at a depth of 0.0 Å for C and 0.6 Å for W", "note": "The lattice lengths are the unstrained crystal's, and the bare levels the strained film's.", "bare_work_function_eV": 5.53}, "fit": "9 cells of WC(10-10) on 4 of LaP(100), with [1-210] along [011], in 73.2 Å² and 154 atoms; the film is strained by +0.7% and −1.8% in the plane and +0.3% along its normal", "values": {"electron_barrier_eV": -0.45, "hole_barrier_eV": 0.52, "work_of_separation_J_per_m2": 2.04, "shortest_distance_across_A": 1.89, "interface_dipole_eV": 2.08}, "standard_errors": {"electron_barrier_eV": 0.45, "hole_barrier_eV": 0.45, "interface_dipole_eV": 0.45}, "definitions": {"electron_barrier_eV": "The substrate's conduction edge less the Fermi level.", "hole_barrier_eV": "The Fermi level less the substrate's valence edge.", "work_of_separation_J_per_m2": "The energy to part the interface into two relaxed slabs, with the film still strained.", "shortest_distance_across_A": "The shortest distance between an atom of the substrate and one of the film.", "interface_dipole_eV": "How far joining raises the film's levels against the substrate's, from where a common vacuum level puts them.", "standard_errors": "Rough allowances for tied endings, a field in a slab, charge in r²SCAN's bands or a semimetal's gap on the k-mesh. They aren't statistical, and leave out the method's own error."}, "search": ["the learned potential PET-MAD, with D3's dispersion, relaxed 32 placings, and has a work of separation of 1.69 J/m² for this one", "LaP ends, before relaxing and in one cell of its face, in LaP, LaP at 3.0 Å", "WC ends, before relaxing and in one cell of its face, in C, W at 0.8 Å, C at 2.5 Å"], "other_endings": [], "bonding": "shortest distance across 1.89 Å (C–P, the film's atom first); contacts within 1.17 times their covalent radii and 0.7 Å of both atoms' shortest: C–P 6.8 per nm² at 1.89–1.94 Å, C–La 5.5 per nm² at 2.49 Å, W–P 2.7 per nm² at 2.64 Å, W–La 5.5 per nm² at 3.17 Å", "structure": {"cell_A": [[8.556, 0.0, 0.0], [0.0, 8.556, 0.0], [0.0, 0.0, 48.0]], "symbols": "La P La P La P La P La P La P La P La P La P La P La P La P La P La P La P La P La P La P La P La P La P La P La P La P La P La P La P La P La P La P La P La P W C W C W C W C W C W C W C W C W C W C W C W C W C W C W C W C W C W C W C W C W C W C W C W C W C W C W C W C W C W C W C W C W C W C W C W C W C W C W C W C W C W C W C W C W C", "substrate_atoms": 64, "positions_from_the_learned_potential_A": [[2.14, 2.15, 6.94], [8.55, 0.01, 6.89], [0.0, 0.01, 9.88], [2.13, 2.14, 9.85], [2.14, 2.14, 12.86], [0.0, 0.0, 12.86], [0.0, 0.0, 15.89], [2.14, 2.14, 15.89], [2.14, 2.14, 18.91], [0.0, 0.0, 18.91], [0.0, 0.0, 21.94], [2.14, 2.14, 21.94], [2.14, 2.13, 25.01], [8.54, 0.03, 24.94], [0.06, 8.4, 28.0], [2.14, 2.13, 28.22], [2.14, 6.43, 6.94], [8.55, 4.29, 6.89], [0.0, 4.29, 9.88], [2.13, 6.42, 9.85], [2.14, 6.42, 12.86], [0.0, 4.28, 12.86], [0.0, 4.28, 15.89], [2.14, 6.42, 15.89], [2.14, 6.42, 18.91], [0.0, 4.28, 18.91], [0.0, 4.28, 21.94], [2.14, 6.42, 21.94], [2.15, 6.41, 24.83], [8.54, 4.23, 24.94], [0.05, 4.4, 27.99], [2.15, 6.39, 27.63], [6.42, 2.15, 6.94], [4.28, 0.01, 6.89], [4.28, 0.01, 9.88], [6.41, 2.14, 9.85], [6.42, 2.14, 12.86], [4.28, 0.0, 12.86], [4.28, 0.0, 15.89], [6.42, 2.14, 15.89], [6.42, 2.14, 18.91], [4.28, 0.0, 18.91], [4.28, 0.0, 21.94], [6.42, 2.14, 21.94], [6.42, 2.13, 24.83], [4.29, 0.04, 24.94], [4.24, 8.4, 27.99], [6.41, 2.12, 28.92], [6.42, 6.43, 6.94], [4.28, 4.29, 6.89], [4.28, 4.29, 9.88], [6.41, 6.42, 9.85], [6.42, 6.42, 12.86], [4.28, 4.28, 12.86], [4.28, 4.28, 15.89], [6.42, 6.42, 15.89], [6.42, 6.42, 18.91], [4.28, 4.28, 18.91], [4.28, 4.28, 21.94], [6.42, 6.42, 21.94], [6.42, 6.41, 24.89], [4.29, 4.23, 24.94], [4.25, 4.4, 27.98], [6.42, 6.4, 27.7], [6.39, 0.71, 41.11], [7.82, 7.83, 40.37], [7.82, 0.71, 38.67], [6.4, 7.83, 37.81], [6.4, 0.71, 36.13], [7.83, 7.83, 35.29], [7.83, 0.71, 33.6], [6.4, 7.83, 32.76], [6.4, 0.66, 31.06], [7.86, 7.84, 30.39], [0.69, 0.71, 41.11], [2.12, 7.83, 40.37], [2.12, 0.71, 38.67], [0.69, 7.83, 37.81], [0.7, 0.71, 36.13], [2.12, 7.83, 35.29], [2.12, 0.71, 33.61], [0.71, 7.84, 32.78], [0.7, 0.69, 31.07], [2.12, 7.88, 30.37], [3.54, 0.71, 41.11], [4.97, 7.83, 40.37], [4.97, 0.71, 38.67], [3.55, 7.83, 37.81], [3.55, 0.71, 36.13], [4.98, 7.83, 35.29], [4.98, 0.71, 33.6], [3.54, 7.84, 32.77], [3.55, 0.68, 31.07], [4.94, 7.84, 30.39], [6.39, 6.41, 41.11], [7.82, 4.98, 40.37], [7.82, 6.41, 38.67], [6.4, 4.98, 37.81], [6.4, 6.41, 36.13], [7.83, 4.98, 35.29], [7.83, 6.41, 33.6], [6.4, 4.99, 32.76], [6.4, 6.41, 31.0], [7.86, 4.97, 30.39], [0.69, 6.41, 41.11], [2.12, 4.98, 40.37], [2.12, 6.41, 38.67], [0.69, 4.98, 37.81], [0.7, 6.41, 36.13], [2.12, 4.98, 35.29], [2.12, 6.41, 33.61], [0.71, 4.97, 32.78], [0.7, 6.41, 31.08], [2.12, 4.94, 30.38], [3.54, 6.41, 41.11], [4.97, 4.98, 40.37], [4.97, 6.41, 38.67], [3.55, 4.98, 37.81], [3.55, 6.41, 36.13], [4.98, 4.98, 35.29], [4.97, 6.41, 33.6], [3.54, 4.97, 32.77], [3.55, 6.41, 31.07], [4.94, 4.97, 30.39], [6.39, 3.56, 41.11], [7.82, 2.13, 40.37], [7.82, 3.56, 38.67], [6.4, 2.13, 37.81], [6.4, 3.56, 36.13], [7.83, 2.13, 35.29], [7.83, 3.55, 33.6], [6.4, 2.13, 32.74], [6.4, 3.6, 31.06], [7.81, 2.13, 30.22], [0.69, 3.56, 41.11], [2.12, 2.13, 40.37], [2.12, 3.56, 38.67], [0.69, 2.13, 37.81], [0.7, 3.56, 36.13], [2.12, 2.13, 35.29], [2.12, 3.55, 33.61], [0.7, 2.13, 32.75], [0.7, 3.57, 31.07], [2.13, 2.13, 30.14], [3.54, 3.56, 41.11], [4.97, 2.13, 40.37], [4.97, 3.56, 38.67], [3.55, 2.13, 37.81], [3.55, 3.56, 36.13], [4.98, 2.13, 35.29], [4.98, 3.55, 33.6], [3.55, 2.13, 32.74], [3.55, 3.57, 31.07], [5.0, 2.13, 30.22]], "relaxed_positions_A": [[2.14, 2.15, 6.94], [8.55, 0.01, 6.89], [0.0, 0.01, 9.88], [2.13, 2.14, 9.85], [2.14, 2.14, 12.86], [0.0, 0.0, 12.86], [0.0, 0.0, 15.89], [2.14, 2.14, 15.89], [2.14, 2.14, 18.91], [0.0, 0.0, 18.91], [0.0, 0.0, 21.94], [2.14, 2.14, 21.94], [2.14, 2.14, 25.08], [8.56, 0.01, 24.96], [-0.04, 8.51, 28.01], [2.14, 2.13, 28.12], [2.14, 6.43, 6.94], [8.55, 4.29, 6.89], [0.0, 4.29, 9.88], [2.13, 6.42, 9.85], [2.14, 6.42, 12.86], [0.0, 4.28, 12.86], [0.0, 4.28, 15.89], [2.14, 6.42, 15.89], [2.14, 6.42, 18.91], [0.0, 4.28, 18.91], [0.0, 4.28, 21.94], [2.14, 6.42, 21.94], [2.14, 6.41, 24.85], [8.56, 4.27, 24.96], [-0.05, 4.32, 28.01], [2.13, 6.41, 28.78], [6.42, 2.15, 6.94], [4.28, 0.01, 6.89], [4.28, 0.01, 9.88], [6.41, 2.14, 9.85], [6.42, 2.14, 12.86], [4.28, 0.0, 12.86], [4.28, 0.0, 15.89], [6.42, 2.14, 15.89], [6.42, 2.14, 18.91], [4.28, 0.0, 18.91], [4.28, 0.0, 21.94], [6.42, 2.14, 21.94], [6.42, 2.14, 24.86], [4.27, 0.01, 24.96], [4.32, 8.51, 28.01], [6.41, 2.13, 28.76], [6.42, 6.43, 6.94], [4.28, 4.29, 6.89], [4.28, 4.29, 9.88], [6.41, 6.42, 9.85], [6.42, 6.42, 12.86], [4.28, 4.28, 12.86], [4.28, 4.28, 15.89], [6.42, 6.42, 15.89], [6.42, 6.42, 18.91], [4.28, 4.28, 18.91], [4.28, 4.28, 21.94], [6.42, 6.42, 21.94], [6.42, 6.41, 24.94], [4.27, 4.27, 24.96], [4.32, 4.32, 28.01], [6.41, 6.41, 27.76], [6.4, 0.71, 41.0], [7.83, 7.84, 40.26], [7.83, 0.71, 38.56], [6.41, 7.84, 37.7], [6.41, 0.71, 36.02], [7.84, 7.84, 35.18], [7.84, 0.71, 33.5], [6.41, 7.82, 32.65], [6.41, 0.68, 30.97], [7.87, 7.87, 30.32], [0.7, 0.71, 41.0], [2.13, 7.84, 40.26], [2.13, 0.71, 38.56], [0.71, 7.84, 37.7], [0.71, 0.71, 36.02], [2.14, 7.84, 35.18], [2.13, 0.71, 33.5], [0.71, 7.83, 32.66], [0.71, 0.71, 30.99], [2.13, 7.85, 30.08], [3.55, 0.71, 41.0], [4.98, 7.84, 40.26], [4.98, 0.71, 38.56], [3.56, 7.84, 37.7], [3.56, 0.71, 36.02], [4.99, 7.84, 35.18], [4.99, 0.71, 33.5], [3.55, 7.83, 32.66], [3.56, 0.71, 30.99], [4.96, 7.87, 30.32], [6.4, 6.41, 41.0], [7.83, 4.98, 40.26], [7.83, 6.41, 38.56], [6.41, 4.98, 37.7], [6.41, 6.41, 36.02], [7.84, 4.98, 35.18], [7.84, 6.41, 33.5], [6.41, 5.0, 32.65], [6.41, 6.41, 30.92], [7.87, 4.96, 30.32], [0.7, 6.41, 41.0], [2.13, 4.98, 40.26], [2.13, 6.41, 38.56], [0.71, 4.98, 37.7], [0.71, 6.41, 36.02], [2.14, 4.98, 35.18], [2.13, 6.41, 33.51], [0.71, 4.99, 32.66], [0.69, 6.41, 30.99], [2.13, 4.97, 30.08], [3.55, 6.41, 41.0], [4.98, 4.98, 40.26], [4.98, 6.41, 38.56], [3.56, 4.98, 37.7], [3.56, 6.41, 36.02], [4.99, 4.98, 35.18], [4.99, 6.41, 33.5], [3.55, 4.99, 32.66], [3.58, 6.41, 30.99], [4.96, 4.96, 30.32], [6.4, 3.56, 41.0], [7.83, 2.13, 40.26], [7.83, 3.56, 38.56], [6.41, 2.13, 37.7], [6.41, 3.56, 36.02], [7.84, 2.13, 35.18], [7.84, 3.56, 33.5], [6.41, 2.13, 32.64], [6.41, 3.58, 30.97], [7.85, 2.13, 30.07], [0.7, 3.56, 41.0], [2.13, 2.13, 40.26], [2.13, 3.56, 38.56], [0.71, 2.13, 37.7], [0.71, 3.56, 36.02], [2.14, 2.13, 35.18], [2.13, 3.56, 33.5], [0.71, 2.13, 32.65], [0.71, 3.56, 30.99], [2.13, 2.13, 30.01], [3.55, 3.56, 41.0], [4.98, 2.13, 40.26], [4.98, 3.56, 38.56], [3.56, 2.13, 37.7], [3.56, 3.56, 36.02], [4.99, 2.13, 35.18], [4.99, 3.56, 33.5], [3.56, 2.13, 32.65], [3.56, 3.56, 30.99], [4.98, 2.13, 30.07]], "largest_force_eV_per_A": 0.037}, "notes_on_the_results": {"warnings": ["r²SCAN all but closes LaP's gap, so its edges are less sure.", "The Fermi level has reached r²SCAN's own conduction band, whose carriers hold it back, so the barriers are less sure. The edges are read just behind the relaxed atoms.", "A negative barrier's size isn't reliable, since the edges were corrected after the charge had settled, and the k-mesh misses the band's extremum. It means that there is little or no barrier, and that the other is about the gap."]}, "run_times": ["structure search with the learned potential PET-MAD and D3 (154 atoms): 187 s on 16 vCPUs (AMD EPYC).", "r²SCAN+rVV10 potentials and edges of a bulk crystal in our DFT code (2 atoms): 5 s on 16 vCPUs (AMD EPYC).", "HSE06 band edges of a bulk crystal in our DFT code (2 atoms): 6 s on 16 vCPUs (AMD EPYC).", "r²SCAN+rVV10 relaxation of a slab in our DFT code, 3 runs (64 to 154 atoms): 46 to 784 s each on 16 vCPUs (AMD EPYC, Intel Xeon).", "r²SCAN+rVV10 single point of a slab in our DFT code, 3 runs (64 to 154 atoms): 45 to 650 s each on 16 vCPUs (AMD EPYC, Intel Xeon)."]}